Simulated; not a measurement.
{"material": "amorphous Al₄₁Si₃₃Mg₂₆ oxide", "family": "silicate, aluminate and oxynitride glasses", "design": {"Al": 41, "Mg": 26, "Sr": 0, "La": 0, "Y": 0, "Sc": 0, "Ta": 0, "Ti": 0, "nitrogen": 0}, "nominal_atomic_percent": {"Al": 16.17, "Si": 13.02, "Mg": 10.26, "O": 60.55}, "method": "One small cell of this glass, which a learned potential quenched from the melt. r²SCAN in the DFT code relaxed the atoms without spin, in a cell whose volume the potential had set, and HSE06 was run on the result. A gap lies between a cell's highest filled and lowest empty levels at Γ, so tail and defect states count. The formation energy is from the elements' crystals and O₂ and N₂ molecules, with no correction. The quench is many orders of magnitude faster than any real melt's, and the glass has no hydrogen or pores, so a deposited film may be denser or lighter. This composition may crystallise or unmix when it is really melted.", "check_against_measurements": "None of these values has been checked against measurements.", "atoms_in_the_cell": {"Al": 14, "Mg": 8, "O": 49, "Si": 10}, "shows_crystalline_order": false, "formation_energy_ev_per_atom": -3.0, "r2scan_gap_ev": 4.015, "hse06_gap_ev": 5.13, "relaxation": {"converged": true, "steps": 6, "energy_change_ev": -0.103, "largest_force_left_ev_per_angstrom": 0.048}, "structure_from_the_learned_potential": {"cubic_cell_side_angstrom": 10.054, "positions_angstrom": {"Al": [[7.452, 9.347, 3.332], [3.484, 8.151, 3.779], [5.824, 1.375, 5.263], [5.224, 0.141, 8.183], [5.945, 8.286, 5.84], [4.91, 2.041, 0.312], [4.423, 5.786, 4.882], [6.955, 9.816, 0.398], [5.042, 7.398, 8.818], [0.444, 6.882, 6.918], [7.096, 4.183, 9.937], [8.919, 7.386, 4.139], [8.18, 1.634, 8.646], [4.835, 0.91, 2.789]], "Mg": [[0.376, 4.65, 5.084], [9.464, 8.892, 8.662], [6.947, 6.766, 1.286], [2.816, 2.962, 5.01], [4.114, 5.077, 0.037], [1.948, 2.651, 1.887], [0.415, 0.264, 0.734], [0.117, 3.936, 10.019]], "O": [[7.297, 8.118, 4.678], [1.456, 5.469, 6.982], [7.383, 5.724, 9.117], [1.316, 2.311, 10.0], [4.453, 9.273, 2.966], [2.815, 4.539, 1.361], [9.832, 3.94, 1.932], [0.928, 0.837, 2.549], [1.949, 1.309, 7.276], [9.345, 1.21, 7.39], [9.988, 6.622, 5.248], [3.88, 5.904, 8.245], [6.568, 0.697, 3.808], [8.554, 6.346, 2.785], [1.192, 8.302, 7.662], [3.463, 6.304, 3.424], [5.992, 0.982, 1.229], [9.299, 9.056, 3.533], [0.44, 5.788, 9.667], [7.299, 4.641, 1.579], [4.468, 7.548, 5.222], [7.245, 8.688, 1.735], [1.864, 4.296, 3.722], [1.276, 6.555, 2.081], [6.702, 2.796, 5.757], [6.478, 1.332, 8.594], [3.971, 1.335, 8.98], [3.79, 1.94, 1.718], [0.506, 0.428, 5.224], [8.598, 0.298, 9.818], [8.87, 7.295, 7.598], [4.31, 1.778, 4.429], [5.254, 6.631, 0.321], [3.885, 8.745, 8.178], [3.622, 4.6, 5.949], [8.433, 3.203, 9.357], [6.227, 7.189, 7.273], [5.654, 9.984, 6.39], [2.768, 3.505, 8.316], [1.861, 8.712, 3.939], [5.984, 5.135, 4.584], [1.838, 0.063, 9.383], [0.847, 2.922, 5.731], [10.053, 8.311, 0.425], [7.778, 5.109, 6.53], [5.446, 3.64, 9.947], [6.084, 8.931, 9.194], [2.384, 7.587, 9.956], [8.416, 4.173, 4.175]], "Si": [[7.135, 4.251, 5.268], [2.91, 4.874, 7.439], [8.588, 4.702, 2.578], [0.566, 1.502, 6.413], [2.314, 5.411, 2.604], [2.356, 8.702, 8.761], [0.947, 6.995, 0.519], [2.364, 1.812, 8.787], [0.732, 9.829, 3.77], [7.581, 6.29, 7.637]]}}, "structure_relaxed_by_dft": {"cubic_cell_side_angstrom": 10.054, "positions_angstrom": {"Al": [[7.453, 9.356, 3.326], [3.486, 8.149, 3.743], [5.834, 1.374, 5.251], [5.231, 0.145, 8.186], [5.92, 8.287, 5.829], [4.882, 2.05, 0.351], [4.424, 5.789, 4.874], [6.953, 9.834, 0.388], [5.026, 7.398, 8.852], [0.44, 6.869, 6.955], [7.082, 4.166, 9.945], [8.928, 7.396, 4.165], [8.188, 1.647, 8.628], [4.834, 0.894, 2.789]], "Mg": [[0.417, 4.653, 5.067], [9.395, 8.75, 8.787], [6.88, 6.772, 1.382], [2.861, 2.977, 4.999], [4.129, 5.086, 0.044], [1.933, 2.66, 1.887], [0.441, 0.294, 0.718], [0.121, 3.954, 10.014]], "O": [[7.284, 8.116, 4.67], [1.457, 5.459, 6.988], [7.314, 5.671, 9.056], [1.311, 2.303, 9.997], [4.495, 9.25, 2.964], [2.791, 4.535, 1.318], [9.857, 3.972, 1.926], [0.923, 0.855, 2.558], [1.937, 1.289, 7.281], [9.321, 1.374, 7.323], [10.007, 6.628, 5.264], [3.879, 5.898, 8.258], [6.587, 0.71, 3.801], [8.579, 6.362, 2.808], [1.145, 8.283, 7.735], [3.5, 6.292, 3.38], [5.988, 0.989, 1.221], [9.298, 9.059, 3.54], [0.384, 5.828, 9.694], [7.313, 4.701, 1.568], [4.444, 7.547, 5.216], [7.251, 8.705, 1.724], [1.902, 4.287, 3.701], [1.29, 6.542, 2.099], [6.693, 2.809, 5.734], [6.492, 1.324, 8.574], [3.984, 1.344, 8.995], [3.765, 1.921, 1.744], [0.525, 0.422, 5.231], [8.606, 0.282, 9.772], [8.838, 7.254, 7.602], [4.314, 1.757, 4.436], [5.231, 6.649, 0.364], [3.873, 8.732, 8.183], [3.631, 4.61, 5.946], [8.431, 3.186, 9.413], [6.201, 7.178, 7.244], [5.643, 9.982, 6.381], [2.759, 3.495, 8.301], [1.863, 8.712, 3.899], [5.982, 5.141, 4.541], [1.886, 0.058, 9.409], [0.919, 2.928, 5.689], [0.035, 8.333, 0.511], [7.784, 5.113, 6.473], [5.433, 3.635, 9.979], [6.082, 8.924, 9.192], [2.397, 7.556, 9.965], [8.427, 4.168, 4.147]], "Si": [[7.14, 4.251, 5.221], [2.921, 4.867, 7.443], [8.607, 4.726, 2.561], [0.578, 1.529, 6.401], [2.334, 5.395, 2.582], [2.35, 8.687, 8.789], [0.958, 7.001, 0.55], [2.362, 1.788, 8.79], [0.73, 9.837, 3.762], [7.54, 6.258, 7.601]]}}, "run_times": ["a learned potential's quench at 7 K/ps in LAMMPS, 4 melts to a run, 4 runs (398 to 403 atoms): 3,753 to 3,790 s each on 4 vCPUs (AMD EPYC).", "a learned potential's quench of 6 small cells in LAMMPS (76 atoms): 193 s on 4 vCPUs (AMD EPYC).", "r²SCAN relaxation, 6 runs (76 to 81 atoms): 13 to 45 s each on 16 vCPUs (AMD EPYC, Intel Xeon).", "r²SCAN single point, 6 runs (76 to 81 atoms): 7 to 9 s each on 16 vCPUs (AMD EPYC, Intel Xeon).", "HSE06 single point, 6 runs (76 to 81 atoms): 14 to 34 s each on 16 vCPUs (AMD EPYC, Intel Xeon)."]}